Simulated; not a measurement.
{"series": "Paramagnetic pairs with N on a site of O in quartz-type GeO₂, at the charge 0", "what_changes": "its partner (a small v is a vacancy)", "about": "These values are gathered from the members' own records, and the series may have further members that aren't given here. A pair of members is compared in the methods that have both. The methods disagree on it if two put it in opposite orders, each by more than any stated margin, and it's otherwise too close to tell if one is within that margin. Signs are counted likewise. A percentage is null where the mean size is within the margin. Agreement between methods doesn't show that they're right.", "quantities": [{"quantity": "the principal hyperfine coupling of ⁷³Ge, for the shell and along the axis where it's largest in HSE06, in MHz", "methods_and_checks": ["These are calculated by DFT in VASP, in HSE06, a dielectric-dependent PBE0, r²SCAN and PBEsol, all at HSE06's static structure, with no spin–orbit coupling. Even in the hybrids, a small isotropic part can be off by tens of per cent or more for that reason, as each record's tests on radicals show. Each cell has one k-point. For the same spin density a coupling goes as 1/S. Against measured couplings, HSE06's median error in size was 7% for nuclei other than transition-metal guests' own, which passed our check, and 39% for those, which missed it: d³ and d⁵ ions were too small, and the d⁷ and d⁸ ions of Co, Ni and Cu too large."], "members": [{"member": "Al_Ge, S = 1", "HSE06": 15.2, "DD-PBE0": 15.9, "r²SCAN": 16.6, "PBEsol": 15.4}, {"member": "Y_Ge, S = 1", "HSE06": 22.5, "DD-PBE0": 23.4, "r²SCAN": 24.6, "PBEsol": 24.0}], "agreement": {"margin": 1.0, "all methods": {"on_each_member's_sign": {"agree": 2, "disagree": 0}, "on_each_pair's_order": {"agree": 1, "disagree": 0}}, "DD-PBE0 against HSE06": {"on_each_member's_sign": {"agree": 2, "disagree": 0}, "on_each_pair's_order": {"agree": 1, "disagree": 0}, "mean_difference": 0.8, "mean_absolute_difference_as_percent_of_the_mean_size": 4.2, "mean_absolute_difference_in_changes_between_members_as_percent_of_their_mean_size": 2.7}, "r²SCAN against HSE06": {"on_each_member's_sign": {"agree": 2, "disagree": 0}, "on_each_pair's_order": {"agree": 1, "disagree": 0}, "mean_difference": 1.75, "mean_absolute_difference_as_percent_of_the_mean_size": 9.3, "mean_absolute_difference_in_changes_between_members_as_percent_of_their_mean_size": 9.6}, "PBEsol against HSE06": {"on_each_member's_sign": {"agree": 2, "disagree": 0}, "on_each_pair's_order": {"agree": 1, "disagree": 0}, "mean_difference": 0.85, "mean_absolute_difference_as_percent_of_the_mean_size": 4.5, "mean_absolute_difference_in_changes_between_members_as_percent_of_their_mean_size": 17.8}}}, {"quantity": "the principal hyperfine coupling of ¹⁷O, for the shell and along the axis where it's largest in HSE06, in MHz", "methods_and_checks": ["These are calculated by DFT in VASP, in HSE06, a dielectric-dependent PBE0, r²SCAN and PBEsol, all at HSE06's static structure, with no spin–orbit coupling. Even in the hybrids, a small isotropic part can be off by tens of per cent or more for that reason, as each record's tests on radicals show. Each cell has one k-point. For the same spin density a coupling goes as 1/S. Against measured couplings, HSE06's median error in size was 7% for nuclei other than transition-metal guests' own, which passed our check, and 39% for those, which missed it: d³ and d⁵ ions were too small, and the d⁷ and d⁸ ions of Co, Ni and Cu too large."], "members": [{"member": "Al_Ge, S = 1", "HSE06": -14.3, "DD-PBE0": -13.2, "r²SCAN": -18.0, "PBEsol": -18.3}, {"member": "Y_Ge, S = 1", "HSE06": -12.8, "DD-PBE0": -12.0, "r²SCAN": -15.9, "PBEsol": -16.7}], "agreement": {"margin": 1.0, "all methods": {"on_each_member's_sign": {"agree": 2, "disagree": 0}, "on_each_pair's_order": {"agree": 1, "disagree": 0}}, "DD-PBE0 against HSE06": {"on_each_member's_sign": {"agree": 2, "disagree": 0}, "on_each_pair's_order": {"agree": 1, "disagree": 0}, "mean_difference": 0.95, "mean_absolute_difference_as_percent_of_the_mean_size": 7.0, "mean_absolute_difference_in_changes_between_members_as_percent_of_their_mean_size": 20.0}, "r²SCAN against HSE06": {"on_each_member's_sign": {"agree": 2, "disagree": 0}, "on_each_pair's_order": {"agree": 1, "disagree": 0}, "mean_difference": -3.4, "mean_absolute_difference_as_percent_of_the_mean_size": 25.1, "mean_absolute_difference_in_changes_between_members_as_percent_of_their_mean_size": 40.0}, "PBEsol against HSE06": {"on_each_member's_sign": {"agree": 2, "disagree": 0}, "on_each_pair's_order": {"agree": 1, "disagree": 0}, "mean_difference": -3.95, "mean_absolute_difference_as_percent_of_the_mean_size": 29.2, "mean_absolute_difference_in_changes_between_members_as_percent_of_their_mean_size": 6.7}}}]}